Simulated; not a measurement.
{"formula": "VSb2Se4", "space_group": "C2/m", "property": "magnetic ordering temperature, exchange couplings and magnons", "method": {"name": "r²SCAN+rVV10 fit to collinear orders' energies, with a classical Monte Carlo", "program": "The DFT code and UppASD 6.0.2", "known_error": "On insulators in our tests, it came within a quarter of the measured ordering temperature for 8 of 17, and was mostly too high."}, "notes": ["The couplings are from the energies of collinear orders, with the relaxed crystal held. 13 runs were made, in cells of up to 28 atoms. The k-meshes have 24 to 64 points.", "The Curie–Weiss temperature is much rougher than an ordering temperature, and can have the wrong sign where couplings compete.", "With the same couplings, quantum spins S would have mean-field and Curie–Weiss temperatures (S + 1)/S times as large as these classical ones.", "An element's sites are numbered as they come in the structure.", "The values leave out spin–orbit coupling.", "The remaining notes are on the crystal's structure and ground state.", "Without a U, the gap in r²SCAN+rVV10 of a compound with moments on an open d shell can be several times too narrow.", "r²SCAN+rVV10 can choose the wrong magnetic order, or give one to a crystal that really has none."], "caution": "Some of these results are doubtful; see the notes after them.", "values": {"curie_temperature_K": null}, "structure": {"cell": {"a": 13.001, "b": 3.927, "c": 15.703, "beta": 114.04}, "sites": [["V", "2a", 0, 0, 0], ["V", "2c", 0, 0, 0.5], ["Sb", "4i", 0.2313, 0, 0.3738], ["Sb", "4i", 0.3569, 0, 0.1335], ["Se", "4i", 0.0122, 0, 0.1703], ["Se", "4i", 0.1593, 0, 0.6738], ["Se", "4i", 0.3493, 0, 0.9637], ["Se", "4i", 0.3926, 0, 0.5427]], "relaxed_in": "r²SCAN+rVV10", "starting_structure": "a guess, made by putting other elements into another crystal's structure, and relaxing or resizing it with learned potentials"}, "ground_state": {"method": "r²SCAN+rVV10", "program": "dft", "energy_above_hull_meV_per_atom": 43, "magnetic_order": "ferromagnetic"}, "notes_on_the_results": {"notes": ["The fit is too poor for any of the figures below to be given as a value. Such a misfit comes from couplings of more than two spins, from orbitals that are filled differently in different orders, or from longer couplings than could be fitted.", "They are fitted to E = −Σ J e·e over pairs of unit vectors, so a positive J favours parallel spins. There are 5 couplings, out to 7.9 Å, which take in those of longer bonds. Of the couplings, 2 are too small to tell from none, and taken as none. The fit has no separate term for 2 bonds within that reach, the shortest at 7.85 Å, so their couplings are either missing or taken in by others. The model lacks a coupling between spins two steps apart along a row of neighbours, at 7.9 Å, which no order in a merely doubled cell can show. The fit misses the energies by 0.66 meV per spin, where those energies span 7.9 meV per spin. The spins are V1 3.0 and V2 3.0 μB, by the orders' net moments.", "The chief couplings in meV, each with the first atom's number of such neighbours: V1–V1 +4.22 (2 at 3.93 Å); V2–V2 +1.46 (2 at 3.93 Å), +1.19 (4 at 6.79 Å).", "All of one atom's couplings add up to: V1 +8.44, V2 +7.69 meV.", "In the model this order is stable against every small turn, so no spiral, canting or other order lies lower.", "In a classical Monte Carlo (UppASD) it orders at 13 K, against 33 K in mean field. In one direction its order has next to no stiffness, since its layers or chains are hardly coupled or since couplings cancel, and a lone layer or chain of such spins never quite orders. So the Monte Carlo's figure is only an estimate: the temperature at which the order spreads across the finite sample that was simulated, or across one of its layers. Whether and where the real crystal orders would depend on its anisotropy and on quantum fluctuations, which are left out. The Curie–Weiss temperature is +31 K for these classical spins.", "Magnons, by UppASD's linear spin-wave theory without anisotropy: their band is 11 meV wide, and some spins twist almost freely, at least in one direction, so no stiffness is given for the long waves."]}, "run_times": {"this_property": ["r²SCAN+rVV10 single point, 13 runs (spin-polarised): from 15 s (14 atoms, 64 k-points) to 38 s (28 atoms, 30 k-points) on 16 vCPUs (AMD EPYC), summing to 5.7 min.", "UppASD, classical Heisenberg Monte Carlo temperature scan with the model's ground state and spin waves (2 spins and 4 couplings per cell, supercells of some thousands of spins): 33 s on 16 vCPUs (AMD EPYC).", "Together these used 1.7 vCPU-hours."]}}